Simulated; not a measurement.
{"material": "P6₃mc BeO(0001)A on P6₃/mmc WS₂(0001)", "family": "junctions of semiconductors and insulators", "design": {"substrate": "WS2", "film": "BeO", "fit": 1}, "method": "One abrupt interface between two stoichiometric slabs in vacuum, at 0 K, with the film strained to the substrate. Indices are on the axes of each space group's standard setting. Each crystal was relaxed beforehand in r²SCAN+rVV10 in VASP. The learned potential PET-MAD ranked its faces and endings, and with D3 chose the arrangement, and but for magnetic metals and some other magnets set the film's thinning and inner displacements and each slab's far face, which DFT holds as they are. r²SCAN+rVV10 in our DFT code (PAW, 480 eV, dipole correction) relaxed up to 6 Å on each side of the interface, and the same atoms of each slab alone, for up to three pairs of endings. The values are those of the pair with the highest work of separation less the cost of its two cuts, which is the potential's less what the bare slabs gain in DFT. Band edges are those of the unstrained bulk crystals in HSE06, plus any spin–orbit shift from r²SCAN in VASP, lined up by the atoms' potentials in each slab's middle, and followed to the interface along any field there.", "check_against_measurements": {"summary": "The valence offsets were compared with published measurements on 103 pairs, whatever face was measured, and the conduction offsets on 40, many of them derived from measured gaps. They were 0.91 and 0.93 eV off (root mean square). Half of the valence offsets were within 0.38 eV, but 19 missed by over 1 eV, and the worst by 3.9 eV. Sorted afterwards, those with a face that is said to be made neutral by a partly filled plane, or with a warning of a field, did no better than predicting no change, and those with a gap of over 6 eV were about 1.2 eV off. The work and the dipole are unchecked. About a fifth of the library was added after this comparison: most of its magnets, ordered alloys and semimetals, every crystal of over 24 atoms, and those with Pr, Nd or a noble gas.", "properties": {"valence offset": {"bar": "missed, with a mean error in a change of 0.92 eV, against a bar of 0.35 and 1.76 for predicting no change", "least_change_taken_as_resolved": "0.95 eV"}, "conduction offset": {"bar": "missed, with a mean error in a change of 0.70 eV, against a bar of 0.35 and 1.42 for predicting no change", "least_change_taken_as_resolved": "0.95 eV"}}}, "warnings": ["Nothing tests how far the two crystals would react in time, or whether this interface could be grown. Other faces, endings or oxygen contents can give very different values."], "caution": "Some of these results are doubtful; see the notes after them.", "substrate": {"formula": "WS2", "space_group": "P6_3/mmc", "lattice_lengths_A": [3.167, 3.167, 12.419], "face": "(0001)", "cells_in_the_ending": 1, "outer_planes_before_relaxing": "S, W at 1.6 Å", "on_the_relaxed_bare_face": "each element's outermost atom lies at a depth of 0.0 Å for S and 1.6 Å for W", "hse06_gap_eV": 1.5, "r2scan_rvv10_gap_without_spin_orbit_coupling_eV": 1.11, "spin_orbit_coupling_included": true, "bare_ionisation_energy_eV": 5.46, "bare_electron_affinity_eV": 3.95}, "film": {"formula": "BeO", "space_group": "P6_3mc", "lattice_lengths_A": [2.689, 2.689, 4.366], "face": "(0001)A", "cells_in_the_ending": 4, "outer_planes_before_relaxing": "Be₃, O₄ at 0.5 Å, Be₄ at 2.2 Å, O₄ at 2.7 Å", "on_the_relaxed_bare_face": "each element's outermost atom lies at a depth of 0.0 Å for Be and 0.1 Å for O", "note": "The lattice lengths are the unstrained crystal's, and the bare levels the strained film's.", "hse06_gap_eV": 9.59, "r2scan_rvv10_gap_without_spin_orbit_coupling_eV": 8.51, "spin_orbit_coupling_included": false, "bare_ionisation_energy_eV": 7.64, "bare_electron_affinity_eV": -1.95}, "fit": "4 cells of BeO(0001)A on 3 of WS₂(0001), with [2-1-10] along [1-100], in 26.1 Å² and 108 atoms; the film is strained by +2.0% and +2.0% in the plane and −0.6% along its normal", "values": {"valence_offset_eV": -2.11, "conduction_offset_eV": 5.98, "work_of_separation_J_per_m2": 0.37, "shortest_distance_across_A": 2.94, "interface_dipole_eV": 0.08, "alignment": "straddling (type I), with the lower conduction edge in WS₂ and the higher valence edge in WS₂"}, "standard_errors": {"valence_offset_eV": 0.25, "conduction_offset_eV": 0.25, "interface_dipole_eV": 0.25}, "definitions": {"valence_offset_eV": "The film's valence edge less the substrate's.", "conduction_offset_eV": "The film's conduction edge less the substrate's.", "work_of_separation_J_per_m2": "The energy to part the interface into two relaxed slabs, with the film still strained.", "shortest_distance_across_A": "The shortest distance between an atom of the substrate and one of the film.", "interface_dipole_eV": "How far joining raises the film's levels against the substrate's, from where a common vacuum level puts them.", "standard_errors": "Rough allowances for tied endings, a field in a slab, charge in r²SCAN's bands or a semimetal's gap on the k-mesh. They aren't statistical, and leave out the method's own error."}, "search": ["the learned potential PET-MAD, with D3's dispersion, relaxed 32 placings of 2 pairs of endings, and has a work of separation of 0.50 J/m² for this one", "WS₂ ends, before relaxing and in one cell of its face, in S, W at 1.6 Å", "BeO(0001)A is made neutral by a partly filled outer plane, and ends, before relaxing and in 4 cells of its face, in Be₃, O₄ at 0.5 Å, Be₄ at 2.2 Å, O₄ at 2.7 Å"], "other_endings": ["in the same DFT with BeO ending in O, Be₄ at 1.7 Å, O₄ at 2.2 Å, which ranks 0.56 J/m² behind: valence offset −4.01 eV, conduction offset +4.08 eV, dipole +0.23 eV and work of separation 0.28 J/m², with a bare ionisation energy of 9.70 eV for BeO and O–S nearest across (its joined cell's furthest atom, of S, moved 1.85 Å; less sure, for a field in a slab, next to no gap in the joined cell, states deep in a bare slab's gap, a rearranged joined cell and a rearranged bare slab)"], "bonding": "shortest distance across 2.94 Å (Be–S, the film's atom first); contacts within 1.17 times their covalent radii and 0.7 Å of both atoms' shortest: none", "structure": {"cell_A": [[0.0, 5.486, 0.0], [-4.751, -2.743, 0.0], [0.0, 0.0, 56.0]], "symbols": "S W S S W S S W S S W S S W S S W S S W S S W S S W S S W S S W S S W S Be O O O O Be Be Be Be O O O O Be Be Be Be O O O O Be Be Be Be O O O O Be Be Be Be O O O O Be Be Be Be O O O O Be Be Be Be O O O O Be Be Be Be O O O O Be Be Be Be O O O O Be Be Be", "substrate_atoms": 36, "positions_from_the_learned_potential_A": [[-1.58, 0.91, 6.68], [-3.17, 1.83, 8.24], [-1.58, 0.91, 9.8], [-3.17, 1.83, 12.85], [-1.58, 0.91, 14.42], [-3.17, 1.83, 15.98], [-1.58, 0.91, 19.06], [-3.17, 1.83, 20.63], [-1.58, 0.91, 22.19], [-3.11, 1.88, 25.23], [-1.52, 0.97, 26.79], [-3.11, 1.88, 28.35], [-3.17, 3.66, 6.68], [-0.0, 1.83, 8.24], [-3.17, 3.66, 9.8], [-4.75, -0.91, 12.85], [-3.17, -1.83, 14.42], [-4.75, -0.91, 15.98], [-3.17, -1.83, 19.06], [-4.75, -0.91, 20.63], [-3.17, -1.83, 22.19], [-4.69, -0.86, 25.22], [-3.11, -1.78, 26.79], [-4.69, -0.86, 28.35], [-4.75, 0.91, 6.68], [-1.58, 4.57, 8.24], [-4.75, 0.91, 9.8], [-1.58, 4.57, 12.85], [-0.0, 3.66, 14.42], [-1.58, 4.57, 15.98], [-0.0, 3.66, 19.06], [-1.58, 4.57, 20.63], [-0.0, 3.66, 22.19], [-1.52, -0.86, 25.22], [-4.69, 0.97, 26.79], [-1.52, -0.86, 28.35], [-4.52, -2.54, 49.32], [-0.51, 4.41, 48.79], [-0.51, 1.48, 48.79], [-2.94, 0.2, 48.63], [-3.04, 2.94, 48.79], [-1.35, 2.95, 48.4], [-1.47, 0.2, 48.15], [-3.67, -1.07, 48.15], [-3.67, 1.47, 48.15], [-1.35, 2.94, 46.67], [-1.35, 0.2, 46.54], [-3.73, -1.17, 46.54], [-3.73, 1.57, 46.54], [-0.56, 4.31, 46.05], [-0.56, 1.58, 46.06], [-2.94, 0.2, 46.02], [-2.93, 2.94, 46.05], [-0.56, 4.32, 44.41], [-0.56, 1.57, 44.41], [-2.94, 0.2, 44.41], [-2.94, 2.94, 44.41], [-1.35, 2.94, 43.88], [-1.35, 0.2, 43.88], [-3.73, -1.17, 43.88], [-3.73, 1.57, 43.88], [-1.35, 2.95, 42.23], [-1.35, 0.2, 42.23], [-3.73, -1.17, 42.23], [-3.73, 1.58, 42.23], [-0.56, 4.32, 41.72], [-0.56, 1.58, 41.72], [-2.94, 0.2, 41.72], [-2.94, 2.95, 41.72], [-0.56, 4.32, 40.06], [-0.56, 1.57, 40.06], [-2.94, 0.2, 40.06], [-2.94, 2.94, 40.06], [-1.35, 2.94, 39.54], [-1.35, 0.2, 39.54], [-3.73, -1.17, 39.54], [-3.73, 1.57, 39.54], [-1.35, 2.95, 37.89], [-1.35, 0.2, 37.89], [-3.73, -1.17, 37.89], [-3.73, 1.58, 37.89], [-0.56, 4.32, 37.37], [-0.56, 1.58, 37.37], [-2.94, 0.2, 37.37], [-2.94, 2.95, 37.37], [-0.56, 4.32, 35.72], [-0.56, 1.57, 35.72], [-2.94, 0.2, 35.72], [-2.94, 2.94, 35.72], [-1.35, 2.94, 35.2], [-1.35, 0.2, 35.2], [-3.73, -1.17, 35.2], [-3.73, 1.57, 35.2], [-1.35, 2.94, 33.57], [-1.37, 0.2, 33.56], [-3.73, -1.16, 33.56], [-3.72, 1.56, 33.56], [-0.57, 4.28, 33.0], [-0.59, 1.6, 33.0], [-2.94, 0.2, 33.11], [-2.9, 2.95, 33.0], [-0.51, 4.38, 31.4], [-0.54, 1.49, 31.41], [-2.94, 0.2, 31.37], [-3.02, 2.96, 31.4], [-1.31, 0.19, 31.22], [-3.77, -1.21, 31.22], [-3.74, 1.62, 31.2]], "relaxed_positions_A": [[-1.58, 0.91, 6.68], [-3.17, 1.83, 8.24], [-1.58, 0.91, 9.8], [-3.17, 1.83, 12.85], [-1.58, 0.91, 14.42], [-3.17, 1.83, 15.98], [-1.58, 0.91, 19.06], [-3.17, 1.83, 20.63], [-1.58, 0.91, 22.19], [-3.11, 1.87, 25.24], [-1.53, 0.96, 26.8], [-3.12, 1.87, 28.36], [-3.17, 3.66, 6.68], [-0.0, 1.83, 8.24], [-3.17, 3.66, 9.8], [-4.75, -0.91, 12.85], [-3.17, -1.83, 14.42], [-4.75, -0.91, 15.98], [-3.17, -1.83, 19.06], [-4.75, -0.91, 20.63], [-3.17, -1.83, 22.19], [-4.7, -0.87, 25.23], [-3.11, -1.78, 26.8], [-4.69, -0.86, 28.36], [-4.75, 0.91, 6.68], [-1.58, 4.57, 8.24], [-4.75, 0.91, 9.8], [-1.58, 4.57, 12.85], [0.0, 3.66, 14.42], [-1.58, 4.57, 15.98], [0.0, 3.66, 19.06], [-1.58, 4.57, 20.63], [0.0, 3.66, 22.19], [-1.53, -0.87, 25.23], [-4.7, 0.96, 26.8], [-1.53, -0.87, 28.36], [-4.52, -2.55, 49.34], [-0.51, 4.4, 48.81], [-0.51, 1.48, 48.81], [-2.94, 0.2, 48.65], [-3.04, 2.94, 48.81], [-1.35, 2.94, 48.42], [-1.47, 0.2, 48.17], [-3.67, -1.07, 48.17], [-3.67, 1.47, 48.17], [-1.36, 2.94, 46.69], [-1.35, 0.2, 46.56], [-3.73, -1.18, 46.56], [-3.73, 1.57, 46.56], [-0.57, 4.31, 46.08], [-0.57, 1.57, 46.08], [-2.94, 0.2, 46.04], [-2.94, 2.94, 46.08], [-0.56, 4.31, 44.43], [-0.56, 1.57, 44.43], [-2.94, 0.2, 44.43], [-2.94, 2.94, 44.43], [-1.36, 2.94, 43.91], [-1.36, 0.2, 43.91], [-3.73, -1.17, 43.91], [-3.73, 1.57, 43.91], [-1.36, 2.94, 42.26], [-1.36, 0.2, 42.26], [-3.73, -1.17, 42.26], [-3.73, 1.57, 42.26], [-0.56, 4.31, 41.74], [-0.56, 1.57, 41.74], [-2.94, 0.2, 41.74], [-2.94, 2.94, 41.74], [-0.56, 4.31, 40.08], [-0.56, 1.57, 40.08], [-2.94, 0.2, 40.08], [-2.94, 2.94, 40.08], [-1.36, 2.94, 39.56], [-1.36, 0.2, 39.56], [-3.73, -1.17, 39.56], [-3.73, 1.57, 39.56], [-1.36, 2.94, 37.91], [-1.36, 0.2, 37.91], [-3.73, -1.17, 37.91], [-3.73, 1.57, 37.91], [-0.56, 4.31, 37.39], [-0.56, 1.57, 37.39], [-2.94, 0.2, 37.39], [-2.94, 2.94, 37.39], [-0.56, 4.31, 35.74], [-0.56, 1.57, 35.74], [-2.94, 0.2, 35.74], [-2.94, 2.94, 35.74], [-1.36, 2.94, 35.22], [-1.36, 0.2, 35.22], [-3.73, -1.17, 35.22], [-3.73, 1.57, 35.22], [-1.36, 2.94, 33.59], [-1.37, 0.19, 33.58], [-3.73, -1.16, 33.58], [-3.72, 1.56, 33.58], [-0.58, 4.27, 33.02], [-0.59, 1.6, 33.02], [-2.94, 0.2, 33.12], [-2.9, 2.94, 33.02], [-0.51, 4.38, 31.42], [-0.54, 1.49, 31.43], [-2.94, 0.2, 31.39], [-3.02, 2.95, 31.42], [-1.31, 0.18, 31.24], [-3.77, -1.21, 31.24], [-3.74, 1.62, 31.22]], "largest_force_eV_per_A": 0.039}, "notes_on_the_results": {"warnings": ["The slab of BeO carries a field, by which its levels are put 1.65 eV higher at the interface than in its middle. The values are less sure for that.", "Alone, the slab of BeO has states deep in its gap, as a face that isn't fully reconstructed does. Its bare levels, the dipole and the work may therefore be far from a real surface's, and so may the line-up where the crystals hardly bond."]}, "run_times": ["structure search with the learned potential PET-MAD and D3 (108 atoms): 242 s on 16 vCPUs (AMD EPYC).", "r²SCAN+rVV10 potentials and edges of a bulk crystal in our DFT code, 2 runs (4 to 6 atoms): 3 to 7 s each on 16 vCPUs (AMD EPYC).", "HSE06 band edges of a bulk crystal in our DFT code, 2 runs (4 to 6 atoms): 4 to 10 s each on 16 vCPUs (AMD EPYC).", "r²SCAN+rVV10 relaxation of a slab in our DFT code, 5 runs (36 to 108 atoms): 18 to 406 s each on 16 vCPUs (AMD EPYC, Intel Xeon).", "r²SCAN+rVV10 single point of a slab in our DFT code, 5 runs (36 to 108 atoms): 14 to 181 s each on 16 vCPUs (AMD EPYC)."]}